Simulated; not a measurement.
{"reaction": "InF3 + SiH2Cl2 → InHF2 + SiHCl2F", "what": "Exchange of ligands in the gas: F on In changes places with H on the Si of SiH2Cl2.", "about": "One reaction of two uncharged molecules in the gas. The first is a precursor for atomic layer or chemical vapour deposition, a fragment of one or the product of its earlier exchanges, and the other a co-reactant, etchant, by-product or radical that it may meet. Such reactions run where doses overlap, and are only analogues of those on a surface. The reaction was listed by rule, so the same pair may react faster in another way, and its molecules may never have been made. Each is taken as a monomer, though some, such as BH3 and many of Al's, dimerise. Formulas show which atoms are joined, and no multiple bonds.", "method": {"program": "PySCF 2.15.1, in Gaussian basis sets with density fitting. Elements beyond Kr have scalar-relativistic core potentials, and lighter ones no relativity.", "search": "The learned potential OrbMol-v2 searched each molecule's shapes, conformers and spins. It sought the path from random guesses with the bonds half made, and by drawing the free molecules together, and followed each saddle down on both sides. Isomers of one complex are taken to interconvert freely.", "structures": "The lowest few forms of each molecule and the lowest path's saddles were relaxed in ωB97X-D3(BJ), in def2-TZVP with def2-SVP on C and H. So were that path's intermediates, and the reactants' complex and the deepest one where the potential binds them by over 34 kJ/mol, in one whole spin. That functional also gave the harmonic vibrations (by finite differences), the dipoles, the Mayer bond orders and the Hirshfeld charges, whose free atoms are spherical, spin-restricted Hartree–Fock ones.", "energies": "Single points on those structures in def2-TZVPD, with no counterpoise correction. ωB97M-V is the main method, and each molecule has the spin that is lowest in it. Open shells are unrestricted, and so is a singlet saddle, pair's complex or molecule with a partly filled d shell, where ωB97X-D3(BJ) finds that lower. Those states were tested for stability only in that functional, from which the others start. The d⁰ molecules of Cr, Ru and Os were tested too, unless a doubt says otherwise, but are taken as open shells only where all four functionals prefer that by 8 kJ/mol or more, since exact exchange favours it. Other singlet molecules are restricted and untested. r²SCAN has no exact exchange, and usually puts barriers too low. Spin–orbit coupling is left out, but for the levels of free O, OH and halogen atoms, which are from separate first-order PBE0 runs in our DFT code.", "CCSD(T)": "On restricted Hartree–Fock orbitals with a frozen core, in def2-TZVPP, plus MP2's change on going to def2-QZVPP. It isn't extrapolated to a complete basis. Transition metals' outer s and p shells, and the d shells of Ga to Br and In to I, are correlated in these valence bases with no counterpoise correction, which overbinds their saddles and complexes (by up to 26 kJ/mol, or 39%, in a few tests in MP2).", "thermal_terms": "Ideal gases at 1 bar, of rigid rotors with unscaled harmonic vibrations, each in one conformer. The entropy of modes under about 100 cm⁻¹ is damped by Grimme's formula. All the methods share these terms.", "rates": "Transition-state theory from the free reactants over each saddle, with Eckart's tunnelling. That is in series with their meeting, as hard spheres 5 Å across, and with the products' parting, by detailed balance with such a meeting (or for a single product, with its falling apart at kT/h). They're forward rates, in the limit of high pressure, with any complex in a steady state. An error of 10 kJ/mol changes one eightfold at 300 °C. The shared entropies' error can be tenfold too, and isn't in the spread."}, "known_errors": ["Against measurements on small molecules, ωB97M-V missed three of our five marks. Its reaction enthalpies are off by 7 kJ/mol on average (8%) in 27 cases with no transition metal, which passed, and by 20 (24%) in 14 with one, which missed. Its 16 rates of abstraction are off threefold on average, which passed. Its 12 other rates are off twentyfold, and their changes between like cases by 106%, which missed. The worst are its only two of transition metals: Ti(NMe2)4 with NH3 is ten million times too slow, for no known reason, and Fe(CO)4 with H2, which changes spin, 20,000 times too fast. Its 20 activation energies are off by 7 kJ/mol (42%), which missed. In that order CCSD(T), which lacks that Ti case, is off by 6%, 16%, elevenfold, eightfold and 21%. Four more cases have no calculated rate. Nearly all the rates are of silanes and germanes, and none is of Mo, W, Ru, Rh or Ir, nor of an exchange between centres, a silylation, an addition to an oxo or a transfer of O.", "In 47 random cases with a rate, most of them small, a separate search from other random starts gave one over ten times higher in 1 (2%), by 300,000 times, and over ten times lower in 2.", "DFT refines only the potential's lowest saddle for a stage, unless that fails. "], "molecules": {"InF3": {"spin": "singlet", "reacting_bonds": ["In–F 1.92 Å, order 0.91"], "charges_e": ["In +0.99"], "dipole_D": 0.01, "symmetry_number": 6}, "SiH2Cl2": {"spin": "singlet", "reacting_bonds": ["Si–H 1.47 Å, order 0.94"], "charges_e": ["Si +0.35"], "dipole_D": 1.23, "symmetry_number": 2}, "InHF2": {"spin": "singlet", "reacting_bonds": ["In–H 1.68 Å, order 0.96"], "charges_e": ["In +0.80"], "dipole_D": 3.53, "symmetry_number": 2}, "SiHCl2F": {"spin": "singlet", "reacting_bonds": ["Si–F 1.59 Å, order 1.15"], "charges_e": ["Si +0.43"], "dipole_D": 1.05, "symmetry_number": 1}}, "reaction_enthalpy_at_298_K_kJ_mol": {"ωB97M-V": -131.5, "PW6B95-D3(BJ)": -128.5, "PBE0-D3(BJ)": -126.5, "r²SCAN-D4": -129.9, "CCSD(T)": -127.0, "range": "5.0 kJ/mol, 4% of their mean size", "signs": "agree"}, "of_which_zero_point_kJ_mol": -2.3, "reaction_entropy_at_298_K_J_mol_K": 7.4, "ωB97M-V_reaction_free_energy_at_1_bar_kJ_mol": {"100 °C": -134.4, "200 °C": -135.5, "300 °C": -136.7, "400 °C": -138.0}, "paths": [{"whole_spin": "singlet", "tries": 216, "path": "The lowest found. A lower one may exist.", "stages": [{"saddle_between": "the reactants' complex and the products' complex, by descents in DFT", "imaginary_mode_cm-1": "66i", "enthalpy_over_the_free_reactants_at_298_K_kJ_mol": {"ωB97M-V": -12.1, "PW6B95-D3(BJ)": -14.7, "PBE0-D3(BJ)": -13.0, "r²SCAN-D4": -17.4, "CCSD(T)": -10.3, "range": "7.1 kJ/mol, 53% of their mean size", "signs": "agree"}, "of_which_zero_point_kJ_mol": 3.5, "entropy_at_298_K_J_mol_K": -161.7, "parting": ["In–F 2.04 Å, order 0.49", "Si–H 1.58 Å, order 0.64"], "forming": ["In–H 1.94 Å, order 0.31", "Si–F 2.02 Å, order 0.43"], "other_bonds_between_the_two": ["In–Si 2.96 Å, order 0.16"], "charge_on_the_first_reactants_atoms_e": -0.01, "structure_Å": "In 0.00 0.00 0.00; F 0.93 -0.02 1.68; F 0.70 0.70 -1.65; F -1.29 -1.55 -0.29; Cl -4.30 0.99 0.71; Si -2.90 -0.49 0.35; H -3.52 -1.18 -0.78; H -1.81 0.65 0.19; Cl -2.68 -1.39 2.15"}], "lowest_complexes_found": [{"what": "the products' complex", "enthalpy_over_the_free_reactants_at_298_K_kJ_mol": {"ωB97M-V": -173.7, "PW6B95-D3(BJ)": -167.7, "PBE0-D3(BJ)": -162.5, "r²SCAN-D4": -172.7, "range": "11.2 kJ/mol, 7% of their mean size", "signs": "agree"}, "entropy_at_298_K_J_mol_K": -143.0, "parting": ["In–F 2.37 Å, order 0.14", "Si–H 4.71 Å, order 0.00"], "forming": ["In–H 1.68 Å, order 0.97", "Si–F 1.63 Å, order 0.92"], "charge_on_the_first_reactants_atoms_e": -0.15}, {"what": "the reactants' complex", "enthalpy_over_the_free_reactants_at_298_K_kJ_mol": {"ωB97M-V": -60.7, "PW6B95-D3(BJ)": -58.4, "PBE0-D3(BJ)": -56.9, "r²SCAN-D4": -60.6, "range": "3.8 kJ/mol, 6% of their mean size", "signs": "agree"}, "entropy_at_298_K_J_mol_K": -147.4, "parting": ["In–F 1.98 Å, order 0.66", "Si–H 1.46 Å, order 0.96"], "forming": ["In–H 3.72 Å, order 0.00", "Si–F 2.44 Å, order 0.16"], "other_bonds_between_the_two": ["In–Cl 2.56 Å, order 0.38"], "charge_on_the_first_reactants_atoms_e": -0.17}]}], "rates": {"°C": [100, 200, 300, 400], "log10_rate_constant_cm3_per_molecule_and_s": {"ωB97M-V": [-13.3, -13.5, -13.7, -13.8], "PW6B95-D3(BJ)": [-12.9, -13.2, -13.4, -13.6], "PBE0-D3(BJ)": [-13.1, -13.4, -13.6, -13.7], "r²SCAN-D4": [-12.5, -12.9, -13.2, -13.4], "CCSD(T)": [-13.5, -13.7, -13.8, -13.9], "range": [1.0, 0.8, 0.6, 0.5]}, "ωB97M-V_log10_chance_per_collision": [-3.7, -4.0, -4.2, -4.3], "ωB97M-V_limited_at_300_°C_by": "a saddle", "ωB97M-V_tunnelling_factor_at_the_highest_saddle": [1.0, 1.0, 1.0, 1.0]}, "doubts": ["Some of these results are doubtful; see the notes after them."], "notes_on_the_results": {"doubts": ["Its highest saddle lies below the free reactants in electronic energy, where transition-state theory overstates the rate. No barrier was sought on the way into the complex before it."]}, "run_times": ["search over shapes, conformers and spins, with the learned potential OrbMol-v2, 4 runs (4 to 5 atoms): 12 to 21 s each on 4 vCPUs (AMD EPYC, Intel Xeon).", "ωB97X-D3(BJ) relaxations and vibrations, and single points in four functionals, in PySCF, 4 runs (4 to 5 atoms): 51 to 121 s each on 4 vCPUs (AMD EPYC, Intel Xeon).", "search for a reaction's path, with the learned potential OrbMol-v2, 2 runs (9 atoms): 180 to 290 s each on 16 vCPUs (AMD EPYC).", "ωB97X-D3(BJ) saddle search and vibrations, and single points in four functionals, in PySCF (9 atoms): 1,540 s on 8 vCPUs (AMD EPYC).", "ωB97X-D3(BJ) relaxation of a complex, its vibrations, and single points in four functionals, in PySCF, 2 runs (9 atoms): 702 to 817 s each on 8 vCPUs (AMD EPYC).", "CCSD(T) in a triple-zeta basis, and MP2 in that and a quadruple-zeta one, in PySCF (9 atoms): 968 s on 16 vCPUs (AMD EPYC).", "CCSD(T) in a triple-zeta basis, and MP2 in that and a quadruple-zeta one, in PySCF, 4 runs (4 to 5 atoms): 53 to 154 s each on 4 vCPUs (AMD EPYC)."]}